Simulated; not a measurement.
{"series": "Diffusion of N along the Σ5 (001) twist boundary of metals", "what_changes": "the host", "about": "These values are gathered from the members' own records, and the series may have further members that aren't given here. A pair of members is compared in the methods that have both. The methods disagree on it if two put it in opposite orders, each by more than any stated margin, and it's otherwise too close to tell if one is within that margin. Signs are counted likewise. A percentage is null where the mean size is within the margin. Agreement between methods doesn't show that they're right.", "quantities": [{"quantity": "activation energy in the easiest direction, in eV", "methods_and_checks": ["r²SCAN forms and saddles in the DFT code, from a learned potential's search, with the other methods as single points on those structures, scaled to their own lattices. They're at 0 K, with one defect in a small periodic cell. Each activation energy counts from the lowest state in its own cell, so a boundary that binds the mover can have a higher one than the crystal and still carry more. H, B, C, N and O were made to travel only as interstitials. This sort missed its lab check, of activation energies in metals. Differences between guests in one metal were off by 0.41 eV, or 148% of their measured size. Differences between metals' self-diffusion were off by 0.50 eV, or 54% of their measured size. Most guests' measurements are of the triple product, which includes segregation, and were compared with the route's top over the guest in the perfect crystal. The median of three of our higher-energy boundaries stood for a polycrystal. Each was taken in its easiest direction, though a real polycrystal needs the harder ones too."], "members": [{"member": "Cu (fcc)", "note": "For N as an interstitial, at the boundary: its highest hop along [310] moves 5 atoms at once, by 6.4 Å in all, in a cell only 8.0 Å wide, so its barrier may depend on that width.", "r²SCAN": 0.48, "PBEsol": 0.49, "RPBE": 0.42}, {"member": "Mo (bcc)", "r²SCAN": 1.77, "PBEsol": 1.71, "RPBE": 1.57}, {"member": "Rh (fcc)", "r²SCAN": 1.04, "PBEsol": 1.09, "RPBE": 0.94}, {"member": "W (bcc)", "r²SCAN": 1.7, "PBEsol": 1.55, "RPBE": 1.37}, {"member": "Ir (fcc)", "r²SCAN": 1.78, "PBEsol": 1.76, "RPBE": 1.58}], "agreement": {"margin": 0.05, "all methods": {"on_each_member's_sign": {"agree": 5, "disagree": 0}, "on_each_pair's_order": {"agree": 9, "disagree": 0, "too_close_to_tell": 1}}, "PBEsol against r²SCAN": {"on_each_member's_sign": {"agree": 5, "disagree": 0}, "on_each_pair's_order": {"agree": 9, "disagree": 0, "too_close_to_tell": 1}, "mean_difference": -0.034, "mean_absolute_difference_as_percent_of_the_mean_size": 4.3, "mean_absolute_difference_in_changes_between_members_as_percent_of_their_mean_size": 14.1}, "RPBE against r²SCAN": {"on_each_member's_sign": {"agree": 5, "disagree": 0}, "on_each_pair's_order": {"agree": 9, "disagree": 0, "too_close_to_tell": 1}, "mean_difference": -0.178, "mean_absolute_difference_as_percent_of_the_mean_size": 13.1, "mean_absolute_difference_in_changes_between_members_as_percent_of_their_mean_size": 19.2}}}, {"quantity": "segregation energy of the lowest state, in eV (negative where it's bound)", "methods_and_checks": ["r²SCAN forms and saddles in the DFT code, from a learned potential's search, with the other methods as single points on those structures, scaled to their own lattices. They're at 0 K, with one defect in a small periodic cell. Each activation energy counts from the lowest state in its own cell, so a boundary that binds the mover can have a higher one than the crystal and still carry more. H, B, C, N and O were made to travel only as interstitials. This sort missed its lab check, of activation energies in metals. Differences between guests in one metal were off by 0.41 eV, or 148% of their measured size. Differences between metals' self-diffusion were off by 0.50 eV, or 54% of their measured size. Most guests' measurements are of the triple product, which includes segregation, and were compared with the route's top over the guest in the perfect crystal. The median of three of our higher-energy boundaries stood for a polycrystal. Each was taken in its easiest direction, though a real polycrystal needs the harder ones too."], "members": [{"member": "Cu (fcc)", "note": "For N as an interstitial, at the boundary: its highest hop along [310] moves 5 atoms at once, by 6.4 Å in all, in a cell only 8.0 Å wide, so its barrier may depend on that width.", "r²SCAN": -0.66, "PBEsol": -0.67, "RPBE": -0.49}, {"member": "Mo (bcc)", "r²SCAN": -2.69, "PBEsol": -2.6, "RPBE": -2.43}, {"member": "Rh (fcc)", "r²SCAN": -1.03, "PBEsol": -0.96, "RPBE": -0.93}, {"member": "W (bcc)", "r²SCAN": -3.52, "PBEsol": -3.35, "RPBE": -3.1}, {"member": "Ir (fcc)", "r²SCAN": -1.57, "PBEsol": -1.7, "RPBE": -1.48}], "agreement": {"margin": 0.05, "all methods": {"on_each_member's_sign": {"agree": 5, "disagree": 0}, "on_each_pair's_order": {"agree": 10, "disagree": 0}}, "PBEsol against r²SCAN": {"on_each_member's_sign": {"agree": 5, "disagree": 0}, "on_each_pair's_order": {"agree": 10, "disagree": 0}, "mean_difference": 0.038, "mean_absolute_difference_as_percent_of_the_mean_size": 5.0, "mean_absolute_difference_in_changes_between_members_as_percent_of_their_mean_size": 9.5}, "RPBE against r²SCAN": {"on_each_member's_sign": {"agree": 5, "disagree": 0}, "on_each_pair's_order": {"agree": 10, "disagree": 0}, "mean_difference": 0.208, "mean_absolute_difference_as_percent_of_the_mean_size": 11.0, "mean_absolute_difference_in_changes_between_members_as_percent_of_their_mean_size": 11.1}}}, {"quantity": "activation energy in the easiest direction less the perfect crystal's, in eV", "methods_and_checks": ["r²SCAN forms and saddles in the DFT code, from a learned potential's search, with the other methods as single points on those structures, scaled to their own lattices. They're at 0 K, with one defect in a small periodic cell. Each activation energy counts from the lowest state in its own cell, so a boundary that binds the mover can have a higher one than the crystal and still carry more. H, B, C, N and O were made to travel only as interstitials. This sort missed its lab check, of activation energies in metals. Differences between guests in one metal were off by 0.41 eV, or 148% of their measured size. Differences between metals' self-diffusion were off by 0.50 eV, or 54% of their measured size. Most guests' measurements are of the triple product, which includes segregation, and were compared with the route's top over the guest in the perfect crystal. The median of three of our higher-energy boundaries stood for a polycrystal. Each was taken in its easiest direction, though a real polycrystal needs the harder ones too."], "members": [{"member": "Cu (fcc)", "note": "For N as an interstitial, at the boundary: its highest hop along [310] moves 5 atoms at once, by 6.4 Å in all, in a cell only 8.0 Å wide, so its barrier may depend on that width.", "r²SCAN": -0.6, "PBEsol": -0.59, "RPBE": -0.44}, {"member": "Mo (bcc)", "r²SCAN": 0.98, "PBEsol": 0.92, "RPBE": 0.89}, {"member": "Rh (fcc)", "r²SCAN": -0.2, "PBEsol": -0.3, "RPBE": -0.19}, {"member": "W (bcc)", "r²SCAN": 0.88, "PBEsol": 0.78, "RPBE": 0.69}, {"member": "Ir (fcc)", "r²SCAN": -0.48, "PBEsol": -0.35, "RPBE": -0.43}], "agreement": {"margin": 0.05, "all methods": {"on_each_member's_sign": {"agree": 5, "disagree": 0}, "on_each_pair's_order": {"agree": 8, "disagree": 0, "too_close_to_tell": 2}}, "PBEsol against r²SCAN": {"on_each_member's_sign": {"agree": 5, "disagree": 0}, "on_each_pair's_order": {"agree": 9, "disagree": 0, "too_close_to_tell": 1}, "mean_difference": -0.024, "mean_absolute_difference_as_percent_of_the_mean_size": 12.7, "mean_absolute_difference_in_changes_between_members_as_percent_of_their_mean_size": 12.6}, "RPBE against r²SCAN": {"on_each_member's_sign": {"agree": 5, "disagree": 0}, "on_each_pair's_order": {"agree": 9, "disagree": 0, "too_close_to_tell": 1}, "mean_difference": -0.012, "mean_absolute_difference_as_percent_of_the_mean_size": 15.9, "mean_absolute_difference_in_changes_between_members_as_percent_of_their_mean_size": 18.6}}}, {"quantity": "activation energy of that mover's dilute flux in the easiest direction less the perfect crystal's, in eV (with the segregation energy counted)", "methods_and_checks": ["r²SCAN forms and saddles in the DFT code, from a learned potential's search, with the other methods as single points on those structures, scaled to their own lattices. They're at 0 K, with one defect in a small periodic cell. Each activation energy counts from the lowest state in its own cell, so a boundary that binds the mover can have a higher one than the crystal and still carry more. H, B, C, N and O were made to travel only as interstitials. This sort missed its lab check, of activation energies in metals. Differences between guests in one metal were off by 0.41 eV, or 148% of their measured size. Differences between metals' self-diffusion were off by 0.50 eV, or 54% of their measured size. Most guests' measurements are of the triple product, which includes segregation, and were compared with the route's top over the guest in the perfect crystal. The median of three of our higher-energy boundaries stood for a polycrystal. Each was taken in its easiest direction, though a real polycrystal needs the harder ones too."], "members": [{"member": "Cu (fcc)", "note": "For N as an interstitial, at the boundary: its highest hop along [310] moves 5 atoms at once, by 6.4 Å in all, in a cell only 8.0 Å wide, so its barrier may depend on that width.", "r²SCAN": -1.26, "PBEsol": -1.26, "RPBE": -0.93}, {"member": "Mo (bcc)", "r²SCAN": -1.71, "PBEsol": -1.69, "RPBE": -1.54}, {"member": "Rh (fcc)", "r²SCAN": -1.23, "PBEsol": -1.26, "RPBE": -1.12}, {"member": "W (bcc)", "r²SCAN": -2.64, "PBEsol": -2.57, "RPBE": -2.41}, {"member": "Ir (fcc)", "r²SCAN": -2.05, "PBEsol": -2.04, "RPBE": -1.91}], "agreement": {"margin": 0.05, "all methods": {"on_each_member's_sign": {"agree": 5, "disagree": 0}, "on_each_pair's_order": {"agree": 9, "disagree": 0, "too_close_to_tell": 1}}, "PBEsol against r²SCAN": {"on_each_member's_sign": {"agree": 5, "disagree": 0}, "on_each_pair's_order": {"agree": 9, "disagree": 0, "too_close_to_tell": 1}, "mean_difference": 0.014, "mean_absolute_difference_as_percent_of_the_mean_size": 1.5, "mean_absolute_difference_in_changes_between_members_as_percent_of_their_mean_size": 6.1}, "RPBE against r²SCAN": {"on_each_member's_sign": {"agree": 5, "disagree": 0}, "on_each_pair's_order": {"agree": 9, "disagree": 0, "too_close_to_tell": 1}, "mean_difference": 0.196, "mean_absolute_difference_as_percent_of_the_mean_size": 11.0, "mean_absolute_difference_in_changes_between_members_as_percent_of_their_mean_size": 14.7}}}]}